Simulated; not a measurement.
{"property": "segregation of a dopant, solute or vacancy to a planar fault", "host": "Au", "host_structure": "fcc", "fault": "intrinsic stacking fault on (1 1 1)", "guest": "interstitial N", "series": ["Interstitials at the intrinsic stacking fault on (1 1 1) in fcc Au"], "definition": "A segregation energy is that of the cell with the guest at a site, less that with it at the reference, 12.5 Å from the fault's middle. A negative one means that the fault binds the guest.", "method": "r²SCAN in VASP 6.6.1, with plane waves and PAW, in a fixed periodic cell of 132 sites, in which the faults lie 26 Å apart and the guest 10.1 Å from its images. The learned potential PET-MAD, which knows no charge, relaxed 11 starts, in the empty spheres near the fault and far from it. r²SCAN relaxed every atom from 6 starts, among them the potential's lowest forms, with no shake to break a start's symmetry. It took the PAW files Au and N, and our own optimiser moved the atoms. Any Bader charges are critic2's, on VASP's grid, and any moments are within the PAW spheres. The plane waves had a cutoff of 500 eV, with Gaussian smearing of 0.2 eV, and energies are taken to zero width. It was relaxed on 4×4×1 k-points, and its energy is on 6×6×2. Each final structure was run with and without spin, on the coarser mesh, and the lower state kept. PBEsol and RPBE repeated the main sites as single points on r²SCAN's structures, at 500 and 500 eV. The structures were scaled by 0.989 for PBEsol and 1.017 for RPBE, which brings the pure host to that functional's own volume. There is no spin–orbit coupling, and no vibration or temperature. Neighbours are listed out to 3.56 Å, or to 1.22 times the nearest one's distance if that is more. The clean fault's and the perfect crystal's values are from smaller cells, with their own meshes and cutoffs.", "known_errors": "These segregation energies haven't been checked against measurements. Wider or longer cells, or denser k-meshes, moved the energies of ten substitutional solutes in nonmagnetic elemental metals by 0.005 eV (5%) on average, and at most by 0.02. Larger cells weren't tried in compounds. A search with three times the starts and no symmetry changed one of 13 cases drawn at random, none of them an interstitial, by over 0.01 eV. That was Ni in TiN, by 0.06, which can leave its site in several directions. A metal's expansion is an estimate, corrected by the finer mesh's stress and a guessed stiffness, and can differ by 0.05 Å from its relaxed structure's. Any checks and tests that are quoted were made in another program, our DFT code, on like cells. On six nonmagnetic solutes in metals, the two programs' segregation energies differed on average by 0.005 eV (6%) in r²SCAN, and 0.006 (9%) in PBEsol and RPBE.", "segregation_energy_on_the_lowest_site_found_in_the_fault's_own_layers_eV": {"r2SCAN": -0.048, "PBEsol": -0.045, "RPBE": -0.044}, "agreement": "The methods agree on the sign. They span 0.004, or 9% of their mean size.", "sites": [{"height_ang": 0.0, "segregation_energy_eV": {"r2SCAN": 0.04}, "r2SCAN": {"neighbours_ang": "6 Au at 2.253", "bader_charge_e": -0.8, "segregation_on_the_coarser_mesh_eV": -0.02}}, {"height_ang": 0.72, "segregation_energy_eV": {"r2SCAN": 0.041}, "r2SCAN": {"neighbours_ang": "3 Au at 2.076, 1 Au at 2.124, 1 Au at 2.971, 3 Au at 3.346, 6 Au at 3.540", "bader_charge_e": -0.8, "segregation_on_the_coarser_mesh_eV": 0.029}}, {"height_ang": 2.97, "segregation_energy_eV": {"r2SCAN": -0.048, "PBEsol": -0.045, "RPBE": -0.044}, "r2SCAN": {"neighbours_ang": "4 Au at 2.070, 3 Au at 3.391, 6 Au at 3.447, 3 Au at 3.476", "bader_charge_e": -0.7, "segregation_on_the_coarser_mesh_eV": -0.043}}, {"height_ang": 4.21, "segregation_energy_eV": {"r2SCAN": -0.012}, "r2SCAN": {"neighbours_ang": "3 Au at 2.070, 1 Au at 2.075, 3 Au at 3.389, 6 Au at 3.439, 3 Au at 3.481", "bader_charge_e": -0.7, "segregation_on_the_coarser_mesh_eV": -0.008}}, {"height_ang": 11.93, "segregation_energy_eV": {"r2SCAN": 0.539}, "r2SCAN": {"neighbours_ang": "3 Au at 2.236, 3 Au at 2.242", "bader_charge_e": -0.8, "segregation_on_the_coarser_mesh_eV": 0.582}}, {"height_ang": -12.51, "role": "the reference", "stands_at_eV": 0.0, "r2SCAN": {"neighbours_ang": "4 Au at 2.071, 3 Au at 3.397, 6 Au at 3.438, 3 Au at 3.479", "bader_charge_e": -0.7}}], "relaxation_volume_at_the_reference_from_the_cell's_pressure_r2SCAN_ang3": 13.8, "clean_fault_r2SCAN": {"energy_mJ_per_m2": 30.9, "expansion_along_the_normal_ang": 0.04, "volume_for_each_site_ang3": 17.6}, "perfect_crystal_r2SCAN": {"space_group": "Fm-3m (225)", "unstrained_cell_to_which_the_indices_refer": {"a_ang": 4.127, "b_ang": 4.127, "c_ang": 4.127, "alpha": 90.0, "beta": 90.0, "gamma": 90.0}, "bulk_modulus_at_fixed_shape_and_sites_GPa": 155}, "structures_r2SCAN": {"about": "The atoms are those nearest the guest, in Å from it, with z along the fault's normal.", "cell_ang": [[8.754, -5.054, 0.0], [0.0, 10.108, 0.0], [0.0, 0.0, 26.255]], "at_a_height_of_2.97_ang": ["N 0.000 0.000 0.000", "Au 0.000 0.000 -2.068", "Au -1.685 -0.973 0.707", "Au 0.000 1.945 0.707", "Au 1.685 -0.973 0.707", "Au 2.885 1.666 0.637", "Au 0.000 -3.331 0.637", "Au -2.885 1.666 0.637", "Au 1.457 2.552 -1.802", "Au 2.939 -0.015 -1.802", "Au -1.482 -2.538 -1.802", "Au 1.482 -2.538 -1.802", "Au -2.939 -0.015 -1.802", "Au -1.457 2.552 -1.802", "Au -1.459 0.842 3.040", "Au 0.000 -1.685 3.040", "Au 1.459 0.842 3.040", "Au -1.463 4.300 0.633", "Au 2.993 -3.417 0.633", "Au -1.485 -0.857 -4.277", "Au 0.000 1.714 -4.277", "Au 1.485 -0.857 -4.277", "Au -2.972 -1.716 3.082", "Au 2.972 -1.716 3.082", "Au 0.000 3.432 3.082", "Au 4.352 2.513 -1.781", "Au 0.000 -5.026 -1.781", "Au -4.352 2.513 -1.781", "Au 2.903 1.676 -4.191", "Au 0.000 -3.353 -4.191"], "at_the_reference": ["N 0.000 0.000 0.000", "Au -1.683 0.972 -0.715", "Au 0.000 -1.943 -0.715", "Au 1.683 0.972 -0.715", "Au 0.000 0.000 2.072", "Au -2.891 -1.669 -0.630", "Au 2.891 -1.669 -0.630", "Au 0.000 3.338 -0.630", "Au 1.476 2.534 1.795", "Au 2.932 0.011 1.795", "Au -1.456 -2.545 1.795", "Au 1.456 -2.545 1.795", "Au -2.932 0.011 1.795", "Au -1.476 2.534 1.795", "Au -1.460 -0.843 -3.043", "Au 0.000 1.686 -3.043", "Au 1.460 -0.843 -3.043", "Au -2.987 3.417 -0.629", "Au 1.466 -4.296 -0.629", "Au -1.493 -0.862 4.255", "Au 0.000 1.724 4.255", "Au 1.493 -0.862 4.255", "Au 2.975 1.718 -3.081", "Au 0.000 -3.435 -3.081", "Au -2.975 1.718 -3.081", "Au -4.356 -2.515 1.778", "Au 0.000 5.030 1.778", "Au 4.356 -2.515 1.778", "Au 2.915 1.683 4.171", "Au 0.000 -3.366 4.171"]}, "run_times": ["r²SCAN relaxation of the perfect crystal, in VASP (1 atoms): 424 s on 16 vCPUs (AMD EPYC).", "r²SCAN relaxation of a fault, with single points of it and of the perfect crystal, in VASP (11 atoms): 1,993 s on 32 vCPUs (AMD EPYC).", "a search of a guest's sites and forms on the learned potential PET-MAD (132 atoms): 32 s on 16 vCPUs (AMD EPYC).", "r²SCAN runs of the wide cell without a guest, in VASP, 2 runs (132 atoms): 6,674 to 7,513 s each on 32 vCPUs (AMD EPYC, Intel Xeon).", "r²SCAN relaxation and single point of a guest at one site, in VASP, 6 runs (133 atoms): 12,109 to 14,110 s each on 32 vCPUs (AMD EPYC).", "PBEsol search for the perfect crystal's volume, in VASP (1 atoms): 59 s on 16 vCPUs (Intel Xeon).", "PBEsol single points on r²SCAN's structures, in VASP, 2 runs (133 atoms): 7,212 to 7,555 s each on 32 vCPUs (AMD EPYC).", "RPBE search for the perfect crystal's volume, in VASP (1 atoms): 77 s on 16 vCPUs (Intel Xeon).", "RPBE single points on r²SCAN's structures, in VASP, 2 runs (133 atoms): 7,179 to 7,621 s each on 32 vCPUs (AMD EPYC)."]}